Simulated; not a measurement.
{"series": "Reactions of B(CH3)3 in the gas: abstraction at C–H", "what_changes": "the other molecule", "about": "These values are gathered from the members' own records, and the series may have further members that aren't given here. A pair of members is compared in the methods that have both. The methods disagree on it if two put it in opposite orders, each by more than any stated margin, and it's otherwise too close to tell if one is within that margin. Signs are counted likewise. A percentage is null where the mean size is within the margin. Agreement between methods doesn't show that they're right.", "quantities": [{"quantity": "the reaction's enthalpy at 298 K, in kJ/mol", "methods_and_checks": ["Single points in def2-TZVPD in PySCF, on ωB97X-D3(BJ) structures (or in a few cases ωB97X-V's) that the learned potential OrbMol-v2 proposed, with harmonic thermal terms. Each is one reaction of free molecules in the gas, which was listed by rule, and the pair may react faster in another way. Against measurements on small molecules, ωB97M-V missed three of our five marks. Its reaction enthalpies are off by 7 kJ/mol on average (8%) in 27 cases with no transition metal, which passed, and by 20 (24%) in 14 with one, which missed. Its 16 rates of abstraction are off threefold on average, which passed. Its 12 other rates are off twentyfold, and their changes between like cases by 106%, which missed. The worst are its only two of transition metals: Ti(NMe2)4 with NH3 is ten million times too slow, for no known reason, and Fe(CO)4 with H2, which changes spin, 20,000 times too fast. Its 20 activation energies are off by 7 kJ/mol (42%), which missed. In that order CCSD(T), which lacks that Ti case, is off by 6%, 16%, elevenfold, eightfold and 21%. Four more cases have no calculated rate. Nearly all the rates are of silanes and germanes, and none is of Mo, W, Ru, Rh or Ir, nor of an exchange between centres, a silylation, an addition to an oxo or a transfer of O."], "members": [{"member": "B(CH3)3 + Br → B(CH2)(CH3)2 + HBr", "ωB97M-V": 42.5, "PW6B95-D3(BJ)": 37.0, "PBE0-D3(BJ)": 32.0, "r²SCAN-D4": 21.1}, {"member": "B(CH3)3 + CF3 → B(CH2)(CH3)2 + CHF3", "ωB97M-V": -44.4, "PW6B95-D3(BJ)": -37.0, "PBE0-D3(BJ)": -35.5, "r²SCAN-D4": -34.4}, {"member": "B(CH3)3 + CH3 → B(CH2)(CH3)2 + CH4", "ωB97M-V": -38.0, "PW6B95-D3(BJ)": -40.6, "PBE0-D3(BJ)": -36.7, "r²SCAN-D4": -33.8}, {"member": "B(CH3)3 + Cl → B(CH2)(CH3)2 + HCl", "note": "Its own record has doubts.", "ωB97M-V": -30.5, "PW6B95-D3(BJ)": -30.1, "PBE0-D3(BJ)": -33.3, "r²SCAN-D4": -42.0}, {"member": "B(CH3)3 + F → B(CH2)(CH3)2 + HF", "note": "Its own record has doubts.", "ωB97M-V": -159.9, "PW6B95-D3(BJ)": -159.8, "PBE0-D3(BJ)": -159.3, "r²SCAN-D4": -169.2}, {"member": "B(CH3)3 + H → B(CH2)(CH3)2 + H2", "ωB97M-V": -30.4, "PW6B95-D3(BJ)": -32.4, "PBE0-D3(BJ)": -25.6, "r²SCAN-D4": -42.7}, {"member": "B(CH3)3 + NH2 → B(CH2)(CH3)2 + NH3", "ωB97M-V": -46.4, "PW6B95-D3(BJ)": -45.7, "PBE0-D3(BJ)": -45.2, "r²SCAN-D4": -44.0}, {"member": "B(CH3)3 + O → B(CH2)(CH3)2 + OH (O as a triplet)", "ωB97M-V": -29.1, "PW6B95-D3(BJ)": -27.4, "PBE0-D3(BJ)": -33.2, "r²SCAN-D4": -48.8}, {"member": "B(CH3)3 + OH → B(CH2)(CH3)2 + H2O", "ωB97M-V": -88.9, "PW6B95-D3(BJ)": -87.8, "PBE0-D3(BJ)": -88.5, "r²SCAN-D4": -92.3}], "agreement": {"margin": 4.0, "all methods": {"on_each_member's_sign": {"agree": 9, "disagree": 0}, "on_each_pair's_order": {"agree": 22, "disagree": 8, "too_close_to_tell": 6}}, "PW6B95-D3(BJ) against ωB97M-V": {"on_each_member's_sign": {"agree": 9, "disagree": 0}, "on_each_pair's_order": {"agree": 31, "disagree": 0, "too_close_to_tell": 5}, "mean_difference": 0.144, "mean_absolute_difference_as_percent_of_the_mean_size": 4.2, "mean_absolute_difference_in_changes_between_members_as_percent_of_their_mean_size": 6.9}, "PBE0-D3(BJ) against ωB97M-V": {"on_each_member's_sign": {"agree": 9, "disagree": 0}, "on_each_pair's_order": {"agree": 27, "disagree": 0, "too_close_to_tell": 9}, "mean_difference": -0.0222, "mean_absolute_difference_as_percent_of_the_mean_size": 6.8, "mean_absolute_difference_in_changes_between_members_as_percent_of_their_mean_size": 10.9}, "r²SCAN-D4 against ωB97M-V": {"on_each_member's_sign": {"agree": 9, "disagree": 0}, "on_each_pair's_order": {"agree": 22, "disagree": 7, "too_close_to_tell": 7}, "mean_difference": -6.78, "mean_absolute_difference_as_percent_of_the_mean_size": 18.5, "mean_absolute_difference_in_changes_between_members_as_percent_of_their_mean_size": 22.7}}}, {"quantity": "the enthalpy of the fastest path's highest saddle over the free reactants at 298 K, in kJ/mol", "methods_and_checks": ["Single points in def2-TZVPD in PySCF, on ωB97X-D3(BJ) structures (or in a few cases ωB97X-V's) that the learned potential OrbMol-v2 proposed, with harmonic thermal terms. Each is one reaction of free molecules in the gas, which was listed by rule, and the pair may react faster in another way. Against measurements on small molecules, ωB97M-V missed three of our five marks. Its reaction enthalpies are off by 7 kJ/mol on average (8%) in 27 cases with no transition metal, which passed, and by 20 (24%) in 14 with one, which missed. Its 16 rates of abstraction are off threefold on average, which passed. Its 12 other rates are off twentyfold, and their changes between like cases by 106%, which missed. The worst are its only two of transition metals: Ti(NMe2)4 with NH3 is ten million times too slow, for no known reason, and Fe(CO)4 with H2, which changes spin, 20,000 times too fast. Its 20 activation energies are off by 7 kJ/mol (42%), which missed. In that order CCSD(T), which lacks that Ti case, is off by 6%, 16%, elevenfold, eightfold and 21%. Four more cases have no calculated rate. Nearly all the rates are of silanes and germanes, and none is of Mo, W, Ru, Rh or Ir, nor of an exchange between centres, a silylation, an addition to an oxo or a transfer of O."], "members": [{"member": "B(CH3)3 + Br → B(CH2)(CH3)2 + HBr", "ωB97M-V": 35.7, "PW6B95-D3(BJ)": 24.8, "PBE0-D3(BJ)": 12.8, "r²SCAN-D4": 0.3}, {"member": "B(CH3)3 + CF3 → B(CH2)(CH3)2 + CHF3", "ωB97M-V": 24.6, "PW6B95-D3(BJ)": 22.3, "PBE0-D3(BJ)": 16.0, "r²SCAN-D4": 11.0}, {"member": "B(CH3)3 + CH3 → B(CH2)(CH3)2 + CH4", "ωB97M-V": 38.8, "PW6B95-D3(BJ)": 28.0, "PBE0-D3(BJ)": 23.4, "r²SCAN-D4": 23.8}, {"member": "B(CH3)3 + Cl → B(CH2)(CH3)2 + HCl", "note": "Its own record has doubts.", "ωB97M-V": -17.9, "PW6B95-D3(BJ)": -28.7, "PBE0-D3(BJ)": -38.2, "r²SCAN-D4": -50.4}, {"member": "B(CH3)3 + H → B(CH2)(CH3)2 + H2", "ωB97M-V": 24.1, "PW6B95-D3(BJ)": 14.9, "PBE0-D3(BJ)": 11.3, "r²SCAN-D4": -4.3}, {"member": "B(CH3)3 + NH2 → B(CH2)(CH3)2 + NH3", "ωB97M-V": 24.5, "PW6B95-D3(BJ)": 15.3, "PBE0-D3(BJ)": 8.5, "r²SCAN-D4": 2.4}, {"member": "B(CH3)3 + O → B(CH2)(CH3)2 + OH (O as a triplet)", "ωB97M-V": 11.7, "PW6B95-D3(BJ)": 2.4, "PBE0-D3(BJ)": -5.4, "r²SCAN-D4": -25.6}, {"member": "B(CH3)3 + OH → B(CH2)(CH3)2 + H2O", "ωB97M-V": 0.1, "PW6B95-D3(BJ)": -9.6, "PBE0-D3(BJ)": -13.4, "r²SCAN-D4": -24.0}], "agreement": {"margin": 4.0, "all methods": {"on_each_member's_sign": {"agree": 3, "disagree": 2, "too_close_to_tell": 3}, "on_each_pair's_order": {"agree": 20, "disagree": 1, "too_close_to_tell": 7}}, "PW6B95-D3(BJ) against ωB97M-V": {"on_each_member's_sign": {"agree": 6, "disagree": 0, "too_close_to_tell": 2}, "on_each_pair's_order": {"agree": 23, "disagree": 0, "too_close_to_tell": 5}, "mean_difference": -9.03, "mean_absolute_difference_as_percent_of_the_mean_size": 40.7, "mean_absolute_difference_in_changes_between_members_as_percent_of_their_mean_size": 12.0}, "PBE0-D3(BJ) against ωB97M-V": {"on_each_member's_sign": {"agree": 6, "disagree": 1, "too_close_to_tell": 1}, "on_each_pair's_order": {"agree": 22, "disagree": 0, "too_close_to_tell": 6}, "mean_difference": -15.8, "mean_absolute_difference_as_percent_of_the_mean_size": 71.4, "mean_absolute_difference_in_changes_between_members_as_percent_of_their_mean_size": 24.3}, "r²SCAN-D4 against ωB97M-V": {"on_each_member's_sign": {"agree": 3, "disagree": 2, "too_close_to_tell": 3}, "on_each_pair's_order": {"agree": 21, "disagree": 1, "too_close_to_tell": 6}, "mean_difference": -26.1, "mean_absolute_difference_as_percent_of_the_mean_size": 117.5, "mean_absolute_difference_in_changes_between_members_as_percent_of_their_mean_size": 49.4}}}]}